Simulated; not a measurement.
{"series": "Adsorption of compounds of Ti on bare bixbyite Y₂O₃(111)", "what_changes": "the ligands", "about": "These values are gathered from the members' own records, and the series may have further members that aren't given here. A pair of members is compared in the methods that have both. The methods disagree on it if two put it in opposite orders, each by more than any stated margin, and it's otherwise too close to tell if one is within that margin. Signs are counted likewise. A percentage is null where the mean size is within the margin. Agreement between methods doesn't show that they're right.", "quantities": [{"quantity": "adsorption energy, in eV", "methods_and_checks": ["Plane-wave PAW DFT, with one adsorbate in a periodic slab's cell. A learned potential proposed the poses, r²SCAN+rVV10 relaxed the best, and the other functionals took its lowest structure, which they relaxed again on metals and left as it was elsewhere, so another form may be lower in them. Each value is for the lowest structure found in which the adsorbate stays whole, counted from the clean slab and the free adsorbate, and is negative for binding. A member that reacted in every start, or in effect in its lowest structure, is missing. Reactions weren't searched for and no barrier was calculated, so a member with no remark on a lower product may be only metastable too. Members can also differ in their cell, as each one's coverage shows, and unlike surfaces in their slab's thickness and in how fully they're ended."], "members": [{"member": "TiCl4", "note": "0.5 per nm²; Ti bonded to the surface's O at 1.73 Å; the search also met a lower product of a reaction, at -3.84 eV in r²SCAN+rVV10; its class is unchecked against measurements", "r²SCAN+rVV10": -3.7, "rev-vdW-DF2": -3.26, "RPBE-D3": -3.16, "HSE06-D3": -4.02, "ωB97M-V": -3.87}, {"member": "Ti(NMe2)4", "note": "0.5 per nm²; Ti bonded to the surface's O at 1.90 Å; its class is unchecked against measurements", "r²SCAN+rVV10": -2.73, "rev-vdW-DF2": -2.23, "RPBE-D3": -2.32, "HSE06-D3": -2.99, "ωB97M-V": -2.88}, {"member": "Ti(OiPr)4", "note": "0.5 per nm²; Ti bonded to the surface's O at 1.92 Å; its class is unchecked against measurements", "r²SCAN+rVV10": -3.75, "rev-vdW-DF2": -3.2, "RPBE-D3": -3.02, "HSE06-D3": -4.03, "ωB97M-V": -3.91}], "agreement": {"margin": 0.05, "all methods": {"on_each_member's_sign": {"agree": 3, "disagree": 0}, "on_each_pair's_order": {"agree": 2, "disagree": 0, "too_close_to_tell": 1}}, "rev-vdW-DF2 against r²SCAN+rVV10": {"on_each_member's_sign": {"agree": 3, "disagree": 0}, "on_each_pair's_order": {"agree": 2, "disagree": 0, "too_close_to_tell": 1}, "mean_difference": 0.497, "mean_absolute_difference_as_percent_of_the_mean_size": 14.6, "mean_absolute_difference_in_changes_between_members_as_percent_of_their_mean_size": 10.8}, "RPBE-D3 against r²SCAN+rVV10": {"on_each_member's_sign": {"agree": 3, "disagree": 0}, "on_each_pair's_order": {"agree": 2, "disagree": 0, "too_close_to_tell": 1}, "mean_difference": 0.56, "mean_absolute_difference_as_percent_of_the_mean_size": 16.5, "mean_absolute_difference_in_changes_between_members_as_percent_of_their_mean_size": 31.4}, "HSE06-D3 against r²SCAN+rVV10": {"on_each_member's_sign": {"agree": 3, "disagree": 0}, "on_each_pair's_order": {"agree": 2, "disagree": 0, "too_close_to_tell": 1}, "mean_difference": -0.287, "mean_absolute_difference_as_percent_of_the_mean_size": 8.4, "mean_absolute_difference_in_changes_between_members_as_percent_of_their_mean_size": 5.9}, "ωB97M-V against r²SCAN+rVV10": {"on_each_member's_sign": {"agree": 3, "disagree": 0}, "on_each_pair's_order": {"agree": 2, "disagree": 0, "too_close_to_tell": 1}, "mean_difference": -0.16, "mean_absolute_difference_as_percent_of_the_mean_size": 4.7, "mean_absolute_difference_in_changes_between_members_as_percent_of_their_mean_size": 2.0}}}]}